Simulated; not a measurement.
{"reaction": "Rh(CH2CHCH2)(CO) + Cl2 → Rh(CH2CHCH2)Cl2(CO)", "what": "Oxidative addition in the gas: the metal inserts into the Cl–Cl bond of Cl2.", "abbreviations": {"CH2CHCH2": "allyl"}, "about": "One reaction of two uncharged molecules in the gas. The first is a precursor for atomic layer or chemical vapour deposition, a fragment of one or the product of its earlier exchanges, and the other a co-reactant, etchant, by-product or radical that it may meet. Such reactions run where doses overlap, and are only analogues of those on a surface. The reaction was listed by rule, so the same pair may react faster in another way, and its molecules may never have been made. Each is taken as a monomer, though some, such as BH3 and many of Al's, dimerise. Formulas show which atoms are joined, and no multiple bonds.", "method": {"program": "PySCF 2.15.1, in Gaussian basis sets with density fitting. Elements beyond Kr have scalar-relativistic core potentials, and lighter ones no relativity.", "search": "The learned potential OrbMol-v2 searched each molecule's shapes, conformers and spins. It sought the path from random guesses with the bonds half made, and by drawing the free molecules together, and followed each saddle down on both sides. Isomers of one complex are taken to interconvert freely.", "structures": "The lowest few forms of each molecule and the lowest path's saddles were relaxed in ωB97X-D3(BJ), in def2-TZVP with def2-SVP on C and H. So were that path's intermediates, and the reactants' complex and the deepest one where the potential binds them by over 34 kJ/mol, in one whole spin. That functional also gave the harmonic vibrations (by finite differences), the dipoles, the Mayer bond orders and the Hirshfeld charges, whose free atoms are spherical, spin-restricted Hartree–Fock ones.", "energies": "Single points on those structures in def2-TZVPD, with no counterpoise correction. ωB97M-V is the main method, and each molecule has the spin that is lowest in it. Open shells are unrestricted, and so is a singlet saddle, pair's complex or molecule with a partly filled d shell, where ωB97X-D3(BJ) finds that lower. Those states were tested for stability only in that functional, from which the others start. The d⁰ molecules of Cr, Ru and Os were tested too, unless a doubt says otherwise, but are taken as open shells only where all four functionals prefer that by 8 kJ/mol or more, since exact exchange favours it. Other singlet molecules are restricted and untested. r²SCAN has no exact exchange, and usually puts barriers too low. Spin–orbit coupling is left out, but for the levels of free O, OH and halogen atoms, which are from separate first-order PBE0 runs in our DFT code.", "CCSD(T)": "On restricted Hartree–Fock orbitals with a frozen core, in def2-TZVPP, plus MP2's change on going to def2-QZVPP. It isn't extrapolated to a complete basis. Transition metals' outer s and p shells, and the d shells of Ga to Br and In to I, are correlated in these valence bases with no counterpoise correction, which overbinds their saddles and complexes (by up to 26 kJ/mol, or 39%, in a few tests in MP2).", "thermal_terms": "Ideal gases at 1 bar, of rigid rotors with unscaled harmonic vibrations, each in one conformer. The entropy of modes under about 100 cm⁻¹ is damped by Grimme's formula. All the methods share these terms."}, "known_errors": ["Against measurements on small molecules, ωB97M-V missed three of our five marks. Its reaction enthalpies are off by 7 kJ/mol on average (8%) in 27 cases with no transition metal, which passed, and by 20 (24%) in 14 with one, which missed. Its 16 rates of abstraction are off threefold on average, which passed. Its 12 other rates are off twentyfold, and their changes between like cases by 106%, which missed. The worst are its only two of transition metals: Ti(NMe2)4 with NH3 is ten million times too slow, for no known reason, and Fe(CO)4 with H2, which changes spin, 20,000 times too fast. Its 20 activation energies are off by 7 kJ/mol (42%), which missed. In that order CCSD(T), which lacks that Ti case, is off by 6%, 16%, elevenfold, eightfold and 21%. Four more cases have no calculated rate. Nearly all the rates are of silanes and germanes, and none is of Mo, W, Ru, Rh or Ir, nor of an exchange between centres, a silylation, an addition to an oxo or a transfer of O.", "In 47 random cases with a rate, most of them small, a separate search from other random starts gave one over ten times higher in 1 (2%), by 300,000 times, and over ten times lower in 2.", "DFT refines only the potential's lowest saddle for a stage, unless that fails. "], "molecules": {"Rh(CH2CHCH2)(CO)": {"spin": "singlet", "charges_e": ["Rh +0.19"], "dipole_D": 1.87, "symmetry_number": 1}, "Cl2": {"spin": "singlet", "reacting_bonds": ["Cl–Cl 1.98 Å, order 1.10"], "charges_e": ["Cl -0.00"], "dipole_D": 0.0, "symmetry_number": 2}, "Rh(CH2CHCH2)Cl2(CO)": {"spin": "singlet", "reacting_bonds": ["Rh–Cl 2.31 Å, order 0.88", "Rh–Cl 2.30 Å, order 0.90"], "charges_e": ["Rh +0.40"], "dipole_D": 2.8, "symmetry_number": 1}}, "the_parted_bond_in_the_product": "Cl–Cl 4.59 Å, order 0.08", "reaction_enthalpy_at_298_K_kJ_mol": {"ωB97M-V": -291.1, "PW6B95-D3(BJ)": -283.1, "PBE0-D3(BJ)": -285.0, "r²SCAN-D4": -309.3, "CCSD(T)": -293.6, "range": "26.2 kJ/mol, 9% of their mean size", "signs": "agree"}, "of_which_zero_point_kJ_mol": 8.5, "reaction_entropy_at_298_K_J_mol_K": -152.3, "ωB97M-V_reaction_free_energy_at_1_bar_kJ_mol": {"100 °C": -234.1, "200 °C": -218.7, "300 °C": -203.5, "400 °C": -188.3}, "doubts": ["A single product has to lose its energy in collisions, so at a reactor's low pressure the rate can be far lower, or the product may fall apart in another way.", "Some of these results are doubtful; see the notes after them."], "notes_on_the_results": {"doubts": ["DFT didn't confirm the potential's lowest saddle for a stage of the singlet path, so the one given is from its next, which was up to 39 kJ/mol higher.", "Its highest saddle lies below the free reactants in electronic energy, where transition-state theory overstates the rate. No barrier was sought on the way into the complex before it."]}, "run_times": ["search over shapes, conformers and spins, with the learned potential OrbMol-v2, 3 runs (2 to 13 atoms): 12 to 56 s each on 4 vCPUs (AMD EPYC, Intel Xeon).", "ωB97X-D3(BJ) relaxations and vibrations, and single points in four functionals, in PySCF (11 atoms): 436 s on 8 vCPUs (AMD EPYC).", "ωB97X-D3(BJ) relaxations and vibrations, and single points in four functionals, in PySCF (2 atoms): 15 s on 4 vCPUs (Intel Xeon).", "ωB97X-D3(BJ) relaxations and vibrations, and single points in four functionals, in PySCF (13 atoms): 1,328 s on 16 vCPUs (AMD EPYC).", "search for a reaction's path, with the learned potential OrbMol-v2, 2 runs (13 atoms): 338 to 521 s each on 16 vCPUs (AMD EPYC, Intel Xeon).", "ωB97X-D3(BJ) saddle search and vibrations, and single points in four functionals, in PySCF (13 atoms): 12,406 s on 8 vCPUs (AMD EPYC).", "ωB97X-D3(BJ) relaxation of a complex, its vibrations, and single points in four functionals, in PySCF (13 atoms): 1,231 s on 8 vCPUs (AMD EPYC).", "CCSD(T) in a triple-zeta basis, and MP2 in that and a quadruple-zeta one, in PySCF, 2 runs (13 atoms): 137 to 4,626 s each on 32 vCPUs (AMD EPYC, Intel Xeon).", "CCSD(T) in a triple-zeta basis, and MP2 in that and a quadruple-zeta one, in PySCF (11 atoms): 1,303 s on 16 vCPUs (AMD EPYC).", "CCSD(T) in a triple-zeta basis, and MP2 in that and a quadruple-zeta one, in PySCF (2 atoms): 20 s on 4 vCPUs (AMD EPYC)."]}